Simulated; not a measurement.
{"property": "cleavage with guests", "host": "Cu", "host_structure": "fcc", "plane": "(1 1 1)", "guest": "Zn on Cu sites", "coverage": "4.52 per nm², which is 1 in 4 of the plane's own cells", "series": ["The cleavage of fcc Cu on (1 1 1), with guests on Cu sites, 1 in 4 cells", "The cleavage of fcc Cu on (1 1 1), with Zn on Cu sites"], "definition": "The guests lie in an ordered sheet at the cut. The work of separation is the energy to part the crystal at a cut, per unit area, and so is the sum of the two new faces' energies. The rigid one moves the two sides apart with no atom relaxed, and the traction is its slope with the opening. The relaxed work's change for each guest is the guest's energy on the new face less that in the crystal, which is the segregation energy in Rice and Wang's theory of embrittlement. A negative one weakens the crystal. The number of guests is fixed, as in a fast fracture, and every cell is neutral. The relaxed work takes them from their lowest form in the crystal to their lowest on a face, and the rigid one parts the crystal as it has relaxed around them. The rigid values are those of one cut. The cut one layer further along, or one that leaves the guests on the other half, can be weaker. Other defects of the same atoms in the crystal, such as an interstitial guest beside a vacancy, weren't searched, and may be lower. The z axis is the plane's normal, so a slab's upper face is (1 1 1).", "method": "r²SCAN in VASP 6.6.1 (a patched build), on 28 sites that are 14.4 Å thick, in a cell of 5.05 × 5.05 Å at 60°, with about 12.5 Å of vacuum once they're apart. The learned potential PET-MAD ranked the plane's cuts, of which r²SCAN's lowest was taken, and searched the clean faces for a reconstruction in this cell. It then relaxed the guest from the faces' outermost Cu sites, and from each sort of Cu site in the crystal, in 22 relaxations. r²SCAN relaxed the lowest forms, and every value and structure here is DFT's. In the crystal the plane's lattice and the cell's lean were held, and its height relaxed on the coarser mesh, so the traction at no opening isn't quite zero. The guest was given no moment of its own in its relaxations. Proposed forms in which a layer peels off, or a whole dense plane of a clean face slides onto other sites, were left out, since in a metastable crystal they begin another phase. The slab's middle, with 4 of its atoms, was held as in the crystal. The rest was relaxed on 36 k-points, and the energy is on 108 k-points, with Methfessel–Paxton smearing of 0.3 eV and, where its faces differ, a dipole correction. A relaxation had that only if the slab has a gap and its two vacuum levels differ by over 1 eV. The closed cell has the same points in the plane, and its cut was opened by lengthening its third vector, with fewer points along that as it opens, which can move the curve's tail by up to 3% of the work. All values are from plane waves to 600 eV and the PAW datasets Cu_GW and Zn_GW. Stresses were corrected for the basis's Pulay stress. The clean cells were run without spin. PBEsol, RPBE and r²SCAN+rVV10 repeated the key energies, and the traction at r²SCAN's peak, as single points on its structures, strained to their own lattices, but for r²SCAN+rVV10, which is on r²SCAN's. The other functionals had the starting moments of r²SCAN's magnetic states, and tried no others. Bader's charges are from critic2. Neighbours are listed out to 3.08 Å, or to 1.22 times the nearest one's distance if that is more, and gaps are those on the k-mesh. There is no spin–orbit coupling, zero-point motion or temperature.", "known_errors": "On the cases calculated so far, the main method missed its check against published measurements, most of them taken from abstracts or at second hand: against solutes' measured enthalpies of segregation to elements' surfaces, the sign was right in 63 of 69. The size was off by 85% (0.33 eV) at the median of 30, and typically 1.7 times the measured one, and the order was right in 87% of the pairs whose measurements differ by over 30%. In a few tests, a finer k-mesh, a thicker slab or single points in a second code, our DFT code, moved a guest's change in the relaxed work by about 0.01 eV, or under 1% of its cell's work. A harder search of 9 random cases moved none by over 0.01 eV. Those forms are included, but a face, or a guest on a site, may have a lower one too. The changes in the rigid work and the traction depend far more on the guest's form, and on how it lies to the cut: with N in AlN, two equally low forms give the first as 0.0 and −1.0 eV. ", "change_in_the_relaxed_work_eV_per_guest": {"r2SCAN": -0.28, "PBEsol": -0.28, "RPBE": -0.22, "r2SCAN+rVV10": -0.29}, "agreement_on_that_change": "The methods agree on the sign. They span 0.07 eV, or 26% of their mean size.", "change_in_the_relaxed_work_percent": {"r2SCAN": -6.4, "PBEsol": -6.1, "RPBE": -6.8, "r2SCAN+rVV10": -5.6}, "change_in_the_rigid_work_eV_per_guest": {"r2SCAN": -0.25, "PBEsol": -0.25, "RPBE": -0.2, "r2SCAN+rVV10": -0.26}, "change_in_the_peak_traction_percent": {"r2SCAN": -5.8, "PBEsol": -6.2, "RPBE": -6.5, "r2SCAN+rVV10": -5.3}, "agreement_on_the_traction's_change": "The methods agree on the sign. They span 1.2 percentage points, or 20% of their mean size.", "relaxed_work_of_separation_J_per_m2": {"with_guests": {"r2SCAN": 2.94, "PBEsol": 3.09, "RPBE": 2.07, "r2SCAN+rVV10": 3.51}, "clean": {"r2SCAN": 3.14, "PBEsol": 3.29, "RPBE": 2.22, "r2SCAN+rVV10": 3.72}}, "peak_traction_GPa": {"with_guests": {"r2SCAN": 20.9, "PBEsol": 22.2, "RPBE": 16.2, "r2SCAN+rVV10": 22.8}, "clean": {"r2SCAN": 22.2, "PBEsol": 23.7, "RPBE": 17.3, "r2SCAN+rVV10": 24.0}}, "cut": {"bonds_broken_in_the_cell": "12 Cu–Cu of 2.53 Å", "outermost_atoms": "4 Cu on both faces", "gap_between_its_atomic_planes_ang": 2.06}, "perfect_crystal_r2SCAN": {"space_group": "Fm-3m (225)", "conventional_cell_to_which_the_indices_refer": {"a_ang": 3.573}, "atoms": [{"element": "Cu", "neighbours_ang": "12 Cu at 2.527", "bader_charge_e": 0.0}]}, "guest_in_the_crystal_r2SCAN": {"distance_from_the_cut's_middle_ang": 1.04, "neighbours_ang": "6 Cu at 2.527, 6 Cu at 2.551", "bader_charge_e": 0.27, "expansion_along_the_normal_on_the_coarser_mesh_ang": 0.06, "that_on_the_finer_mesh_estimated_from_its_remaining_stress_ang": 0.04, "starts_on_the_coarser_mesh": [{"start": "one of the search's", "ended": "as the one given"}], "structure": {"cell_ang": [[5.053, 0.0, 0.0], [2.527, 4.376, 0.0], [-2.527, -1.459, 14.501]], "atoms_ang": ["Cu 1.263 0.729 1.047", "Cu 2.527 1.459 3.118", "Cu 3.790 2.188 5.184", "Cu 5.053 2.918 7.246", "Cu 6.317 3.647 9.309", "Cu 7.576 4.374 11.376", "Cu 2.522 2.920 1.053", "Cu 3.790 3.647 3.118", "Cu 5.053 4.376 5.183", "Cu 6.317 5.106 7.246", "Cu 7.580 5.835 9.312", "Cu 8.844 6.570 11.376", "Cu 10.107 7.294 13.465", "Cu 3.790 0.724 1.053", "Cu 5.053 1.459 3.118", "Cu 6.317 2.188 5.183", "Cu 7.580 2.918 7.246", "Cu 8.844 3.647 9.312", "Cu 10.111 4.374 11.376", "Cu 11.370 5.106 13.465", "Cu 5.058 2.920 1.053", "Cu 6.317 3.647 3.121", "Cu 7.580 4.376 5.183", "Cu 8.844 5.106 7.245", "Cu 10.107 5.835 9.312", "Cu 11.370 6.565 11.383", "Cu 12.634 7.294 13.465", "Zn 8.844 5.106 13.465"]}}, "guest_on_a_face_r2SCAN": {"face": "upper", "height_over_the_host's_outermost_atom_ang": 0.14, "neighbours_ang": "6 Cu at 2.531, 3 Cu at 2.624", "bader_charge_e": 0.21, "work_function_eV": 4.84, "starts_on_the_coarser_mesh": [{"start": "one of the search's", "ended": "as the one given"}], "structure": {"cell_ang": [[5.053, 0.0, 0.0], [2.527, 4.376, 0.0], [0.0, 0.0, 24.9]], "atoms_ang": ["Cu 1.264 0.729 6.288", "Cu 2.528 1.458 8.331", "Cu 3.791 2.188 10.381", "Cu 5.054 2.917 12.439", "Cu 6.318 3.646 14.499", "Cu 7.580 4.375 16.554", "Cu 2.527 2.917 6.288", "Cu 3.791 3.646 8.331", "Cu 5.054 4.376 10.382", "Cu 6.318 5.105 12.439", "Cu 7.582 5.834 14.506", "Cu 8.844 6.565 16.554", "Cu 10.108 7.293 18.594", "Cu 3.791 0.729 6.288", "Cu 5.054 1.458 8.331", "Cu 6.318 2.188 10.382", "Cu 7.581 2.917 12.439", "Cu 8.844 3.648 14.506", "Cu 10.109 4.375 16.554", "Cu 11.371 5.106 18.594", "Cu 5.054 2.917 6.288", "Cu 6.318 3.646 8.330", "Cu 7.581 4.376 10.382", "Cu 8.844 5.105 12.439", "Cu 10.106 5.834 14.506", "Cu 11.371 6.564 16.545", "Cu 12.634 7.293 18.594", "Zn 8.844 5.105 18.734"]}}, "clean_slab_r2SCAN": {"work_function_eV": 4.85, "largest_move_from_the_crystal's_sites_ang": 0.03}, "rigid_opening_with_guests_r2SCAN": {"columns": ["opening_ang", "energy_J_per_m2", "traction_GPa"], "rows": ["0 | 0.0 | 0.25", "0.25 | 0.27 | 17.7", "0.45 | 0.668 | 20.9", "0.65 | 1.081 | 20.0", "0.9 | 1.541 | 16.6", "1.4 | 2.199 | 9.9", "2.2 | 2.717 | 3.7", "apart | 2.966 | –"]}, "rigid_opening_clean_r2SCAN": {"columns": ["opening_ang", "energy_J_per_m2", "traction_GPa"], "rows": ["0 | 0.0 | -0.19", "0.25 | 0.274 | 18.7", "0.45 | 0.694 | 22.2", "0.65 | 1.133 | 21.2", "0.9 | 1.622 | 17.8", "1.4 | 2.318 | 10.5", "2.2 | 2.866 | 4.09", "apart | 3.148 | –"]}, "run_times": ["r²SCAN relaxation of the crystal, in VASP (1 atoms): 227 s on 16 vCPUs (AMD EPYC).", "a search of cuts and their faces on the learned potential PET-MAD (7 atoms): 66 s on 16 vCPUs (Intel Xeon).", "r²SCAN relaxation of a slab, in VASP (7 atoms): 104 s on 16 vCPUs (AMD EPYC).", "r²SCAN relaxation of a slab, from a shake, in VASP (7 atoms): 236 s on 16 vCPUs (AMD EPYC).", "a search of faces in a wider cell on the learned potential PET-MAD (28 atoms): 185 s on 16 vCPUs (AMD EPYC).", "r²SCAN relaxation of a slab, in VASP, 2 runs (28 atoms): 208 to 438 s each on 32 vCPUs (AMD EPYC).", "r²SCAN relaxation of a slab, from a shake, in VASP (28 atoms): 1,334 s on 32 vCPUs (AMD EPYC).", "a search of a guest's sites on the learned potential PET-MAD (28 atoms): 71 s on 16 vCPUs (Intel Xeon).", "r²SCAN single point of the closed cell, in VASP, 3 runs (28 atoms): 262 to 1,024 s each on 32 vCPUs (AMD EPYC, Intel Xeon).", "r²SCAN single point of a slab, in VASP, 4 runs (28 atoms): 342 to 851 s each on 32 vCPUs (AMD EPYC).", "r²SCAN single point of a partly opened cut, in VASP, 12 runs (28 atoms): 312 to 866 s each on 32 vCPUs (AMD EPYC, Intel Xeon).", "PBEsol relaxation of the crystal, in VASP (1 atoms): 38 s on 16 vCPUs (AMD EPYC).", "PBEsol single point of the closed cell, in VASP, 2 runs (28 atoms): 480 to 510 s each on 32 vCPUs (AMD EPYC).", "PBEsol single point of a slab, in VASP, 4 runs (28 atoms): 281 to 431 s each on 32 vCPUs (AMD EPYC).", "PBEsol single point of a partly opened cut, in VASP, 2 runs (28 atoms): 206 to 234 s each on 32 vCPUs (AMD EPYC, Intel Xeon).", "RPBE relaxation of the crystal, in VASP (1 atoms): 43 s on 16 vCPUs (AMD EPYC).", "RPBE single point of the closed cell, in VASP, 2 runs (28 atoms): 441 to 693 s each on 32 vCPUs (AMD EPYC).", "RPBE single point of a slab, in VASP, 4 runs (28 atoms): 289 to 365 s each on 32 vCPUs (AMD EPYC).", "RPBE single point of a partly opened cut, in VASP, 2 runs (28 atoms): 268 to 313 s each on 32 vCPUs (AMD EPYC, Intel Xeon).", "r²SCAN+rVV10 single point of the closed cell, in VASP, 2 runs (28 atoms): 680 to 982 s each on 32 vCPUs (AMD EPYC).", "r²SCAN+rVV10 single point of a slab, in VASP, 4 runs (28 atoms): 368 to 518 s each on 32 vCPUs (AMD EPYC, Intel Xeon).", "r²SCAN+rVV10 single point of a partly opened cut, in VASP, 2 runs (28 atoms): 475 to 531 s each on 32 vCPUs (AMD EPYC, Intel Xeon).", "r²SCAN relaxation of the crystal with its guest, in VASP (28 atoms): 225 s on 32 vCPUs (Intel Xeon)."]}